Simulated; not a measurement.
{"formula": "BaRhF5", "space_group": "P2_12_12_1", "property": "Bader charges", "method": {"name": "r²SCAN, with Bader's analysis of the density", "program": "our DFT code", "known_error": "In our tests on over 100 crystals, our DFT code's and VASP's mean charges of an element differed by 0.01 e in the median, and by about 0.3 e at most, in perchlorates, where our DFT code's match a calculation with all the electrons."}, "notes": ["Sites are numbered by element in the order of the structure's list, and are given only where an element's atoms differ by 0.05 e or more.", "A Bader charge is not an oxidation state: in a salt it's usually smaller, and in an alloy it also counts how the atoms share the space.", "Our own script averages the atoms' charges, and gives any maximum of the density on a bond between two like atoms of a non-metal or metalloid to those atoms.", "The remaining notes are on the crystal's structure and ground state.", "In our tests on compounds of Rh, Ir, Pd, Pt or Au with oxygen or a halogen, the gap in r²SCAN was typically 30 to 50% narrower than HSE06's, which may itself be too wide."], "structure": {"cell": {"a": 4.896, "b": 5.75, "c": 14.093}, "sites": [["Ba", "4a", 0.224, 0.1652, 0.1579], ["Rh", "4a", 0.1703, 0.1502, 0.4161], ["F", "4a", 0.003, 0.3893, 0.5011], ["F", "4a", 0.0197, 0.8918, 0.4906], ["F", "4a", 0.1476, 0.6632, 0.1672], ["F", "4a", 0.1871, 0.0811, 0.8262], ["F", "4a", 0.1964, 0.5934, 0.8333]], "relaxed_in": "r²SCAN", "starting_structure": "a guess, made by putting other elements into another crystal's structure, and relaxing or resizing it with learned potentials"}, "values": {"mean_charges_e": {"Ba": 1.77, "Rh": 1.65, "F": -0.68}, "charges_of_unlike_sites_e": {"F1": -0.63, "F2": -0.69, "F3": -0.68, "F4": -0.7, "F5": -0.71}, "mean_basin_volumes_Å3": {"Ba": 23.0, "Rh": 11.7, "F": 12.9}}, "ground_state": {"method": "r²SCAN", "program": "our DFT code", "energy_above_hull_meV_per_atom": 0, "magnetic_order": "none"}, "run_times": {"this_property": ["Our DFT code, r²SCAN single point with Bader charges (28 atoms, 100 k-points): 25 s on 16 vCPUs (AMD EPYC)."]}}